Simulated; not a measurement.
{"reaction": "Co(CH2CHCH2)(CO)3 + Al(C2H5)3 → Co(C2H5)(CO)3 + Al(CH2CHCH2)(C2H5)2", "what": "Exchange of ligands in the gas: CH2CHCH2 on Co changes places with C2H5 on the Al of Al(C2H5)3.", "abbreviations": {"CH2CHCH2": "allyl"}, "about": "One reaction of two uncharged molecules in the gas. The first is a precursor for atomic layer or chemical vapour deposition, a fragment of one or the product of its earlier exchanges, and the other a co-reactant, etchant, by-product or radical that it may meet. Such reactions run where doses overlap, and are only analogues of those on a surface. The reaction was listed by rule, so the same pair may react faster in another way, and its molecules may never have been made. Each is taken as a monomer, though some, such as BH3 and many of Al's, dimerise. Formulas show which atoms are joined, and no multiple bonds.", "method": {"program": "PySCF 2.15.1, in Gaussian basis sets with density fitting. Elements beyond Kr have scalar-relativistic core potentials, and lighter ones no relativity.", "search": "The learned potential OrbMol-v2 searched each molecule's shapes, conformers and spins. It sought the path from random guesses with the bonds half made, and by drawing the free molecules together, and followed each saddle down on both sides. Isomers of one complex are taken to interconvert freely.", "structures": "The lowest few forms of each molecule and the lowest path's saddles were relaxed in ωB97X-D3(BJ), in def2-TZVP with def2-SVP on C and H. So were that path's intermediates, and the reactants' complex and the deepest one where the potential binds them by over 34 kJ/mol, in one whole spin. That functional also gave the harmonic vibrations (by finite differences), the dipoles, the Mayer bond orders and the Hirshfeld charges, whose free atoms are spherical, spin-restricted Hartree–Fock ones.", "energies": "Single points on those structures in def2-TZVPD, with no counterpoise correction. ωB97M-V is the main method, and each molecule has the spin that is lowest in it. Open shells are unrestricted, and so is a singlet saddle, pair's complex or molecule with a partly filled d shell, where ωB97X-D3(BJ) finds that lower. Those states were tested for stability only in that functional, from which the others start. The d⁰ molecules of Cr, Ru and Os were tested too, unless a doubt says otherwise, but are taken as open shells only where all four functionals prefer that by 8 kJ/mol or more, since exact exchange favours it. Other singlet molecules are restricted and untested. r²SCAN has no exact exchange, and usually puts barriers too low. Spin–orbit coupling is left out, but for the levels of free O, OH and halogen atoms, which are from separate first-order PBE0 runs in our DFT code.", "CCSD(T)": "On restricted Hartree–Fock orbitals with a frozen core, in def2-TZVPP, plus MP2's change on going to def2-QZVPP. It isn't extrapolated to a complete basis. Transition metals' outer s and p shells, and the d shells of Ga to Br and In to I, are correlated in these valence bases with no counterpoise correction, which overbinds their saddles and complexes (by up to 26 kJ/mol, or 39%, in a few tests in MP2).", "thermal_terms": "Ideal gases at 1 bar, of rigid rotors with unscaled harmonic vibrations, each in one conformer. The entropy of modes under about 100 cm⁻¹ is damped by Grimme's formula. All the methods share these terms.", "rates": "Transition-state theory from the free reactants over each saddle, with Eckart's tunnelling. That is in series with their meeting, as hard spheres 5 Å across, and with the products' parting, by detailed balance with such a meeting (or for a single product, with its falling apart at kT/h). They're forward rates, in the limit of high pressure, with any complex in a steady state. An error of 10 kJ/mol changes one eightfold at 300 °C. The shared entropies' error can be tenfold too, and isn't in the spread."}, "known_errors": ["Against measurements on small molecules, ωB97M-V missed three of our five marks. Its reaction enthalpies are off by 7 kJ/mol on average (8%) in 27 cases with no transition metal, which passed, and by 20 (24%) in 14 with one, which missed. Its 16 rates of abstraction are off threefold on average, which passed. Its 12 other rates are off twentyfold, and their changes between like cases by 106%, which missed. The worst are its only two of transition metals: Ti(NMe2)4 with NH3 is ten million times too slow, for no known reason, and Fe(CO)4 with H2, which changes spin, 20,000 times too fast. Its 20 activation energies are off by 7 kJ/mol (42%), which missed. In that order CCSD(T), which lacks that Ti case, is off by 6%, 16%, elevenfold, eightfold and 21%. Four more cases have no calculated rate. Nearly all the rates are of silanes and germanes, and none is of Mo, W, Ru, Rh or Ir, nor of an exchange between centres, a silylation, an addition to an oxo or a transfer of O.", "In 47 random cases with a rate, most of them small, a separate search from other random starts gave one over ten times higher in 1 (2%), by 300,000 times, and over ten times lower in 2.", "DFT refines only the potential's lowest saddle for a stage, unless that fails. "], "molecules": {"Co(CH2CHCH2)(CO)3": {"spin": "singlet", "reacting_bonds": ["Co–C 1.99 Å, order 0.48; summed over that group's 3 donor atoms, 1.93"], "charges_e": ["Co -0.02"], "dipole_D": 1.75, "symmetry_number": 1}, "Al(C2H5)3": {"spin": "singlet", "reacting_bonds": ["Al–C 1.96 Å, order 1.03"], "charges_e": ["Al +0.57"], "dipole_D": 0.0, "symmetry_number": 3}, "Co(C2H5)(CO)3": {"spin": "singlet", "reacting_bonds": ["Co–C 1.95 Å, order 0.90"], "charges_e": ["Co -0.03"], "dipole_D": 2.38, "symmetry_number": 1}, "Al(CH2CHCH2)(C2H5)2": {"spin": "singlet", "reacting_bonds": ["Al–C 2.00 Å, order 0.89; summed over that group's 3 donor atoms, 1.52"], "charges_e": ["Al +0.48"], "dipole_D": 0.6, "symmetry_number": 1}}, "reaction_enthalpy_at_298_K_kJ_mol": {"ωB97M-V": 67.1, "PW6B95-D3(BJ)": 59.5, "PBE0-D3(BJ)": 63.1, "r²SCAN-D4": 64.0, "CCSD(T)": 74.5, "range": "15.0 kJ/mol, 23% of their mean size", "signs": "agree"}, "of_which_zero_point_kJ_mol": 0.5, "reaction_entropy_at_298_K_J_mol_K": -1.3, "ωB97M-V_reaction_free_energy_at_1_bar_kJ_mol": {"100 °C": 66.9, "200 °C": 65.9, "300 °C": 64.8, "400 °C": 63.5}, "paths": [{"whole_spin": "singlet", "tries": 324, "path": "The lowest that one search found. A lower one may exist.", "another_search": "Those tries were in two searches, and the other's path is 1.7 powers of ten slower at 300 °C in ωB97M-V.", "stages": [{"saddle_between": "the reactants' complex and an intermediate with both the old and the new bonds, by descents in DFT", "imaginary_mode_cm-1": "44i", "enthalpy_over_the_free_reactants_at_298_K_kJ_mol": {"ωB97M-V": 51.2, "PW6B95-D3(BJ)": 41.8, "PBE0-D3(BJ)": 52.5, "r²SCAN-D4": 67.3, "range": "25.5 kJ/mol, 48% of their mean size", "signs": "agree"}, "of_which_zero_point_kJ_mol": 4.7, "entropy_at_298_K_J_mol_K": -200.0, "parting": ["Co–C 2.00 Å, order 0.81; summed over that group's 3 donor atoms, 0.98", "Al–C 1.98 Å, order 1.03"], "forming": ["Co–C 3.31 Å, order 0.04", "Al–C 2.60 Å, order 0.26; summed over that group's 3 donor atoms, 0.43"], "charge_on_the_first_reactants_atoms_e": 0.19, "structure_Å": "Co 0.00 0.00 0.00; C -0.75 2.31 -2.04; H -0.28 2.94 -1.28; H -0.68 2.64 -3.08; C -1.52 1.25 -1.69; H -1.98 0.66 -2.49; C -1.80 0.82 -0.29; H -2.65 0.13 -0.24; H -2.01 1.68 0.36; C -0.85 -1.57 0.17; O -1.42 -2.52 0.39; C 0.42 1.48 0.93; O 0.63 2.36 1.61; C 1.66 -0.71 0.07; O 2.70 -1.16 0.11; Al 0.74 0.52 -3.21; C 0.08 1.11 -4.98; H 0.32 0.30 -5.69; H -1.02 1.17 -4.99; C 0.69 2.43 -5.50; H 0.31 2.71 -6.50; H 1.78 2.36 -5.56; H 0.47 3.28 -4.83; C 2.39 1.35 -2.52; H 2.42 1.43 -1.42; H 2.44 2.39 -2.89; C 3.61 0.56 -3.02; H 3.62 0.49 -4.13; H 4.57 1.02 -2.73; H 3.62 -0.47 -2.64; C 0.39 -1.41 -2.97; H 1.07 -1.79 -3.77; H 0.76 -1.90 -2.06; C -1.03 -1.89 -3.30; H -1.09 -2.98 -3.45; H -1.74 -1.64 -2.50; H -1.41 -1.42 -4.22"}, {"saddle_between": "an intermediate with both the old and the new bonds and the products' complex, by descents in DFT", "enthalpy_over_the_free_reactants_at_298_K_kJ_mol": {"ωB97M-V": 46.1, "PW6B95-D3(BJ)": 41.0, "PBE0-D3(BJ)": 48.7, "r²SCAN-D4": 53.0, "range": "12.0 kJ/mol, 25% of their mean size", "signs": "agree"}, "of_which_zero_point_kJ_mol": 6.7, "entropy_at_298_K_J_mol_K": -214.4, "parting": ["Co–C 2.04 Å, order 0.82; summed over that group's 3 donor atoms, 0.91", "Al–C 2.13 Å, order 0.61"], "forming": ["Co–C 2.23 Å, order 0.42", "Al–C 2.39 Å, order 0.43; summed over that group's 3 donor atoms, 0.70"], "other_bonds_between_the_two": ["Co–Al 2.67 Å, order 0.22"], "charge_on_the_first_reactants_atoms_e": 0.1, "structure_Å": "Co 0.00 0.00 0.00; C -1.56 2.70 -2.00; H -2.57 2.61 -1.59; H -1.25 3.69 -2.36; C -0.78 1.61 -2.21; H 0.19 1.78 -2.70; C -1.04 0.24 -1.75; H -0.70 -0.50 -2.49; H -2.10 0.07 -1.53; C -0.58 -1.75 -0.01; O -0.85 -2.84 -0.15; C 0.90 -0.07 1.55; O 1.47 -0.14 2.54; C 1.48 0.20 -0.95; O 2.41 0.22 -1.61; Al -0.43 2.63 0.10; C -1.62 1.13 1.02; H -2.39 1.75 0.53; H -2.06 0.14 0.89; C -1.59 1.45 2.53; H -2.61 1.56 2.94; H -1.05 2.38 2.77; H -1.10 0.65 3.09; C 1.44 3.24 -0.16; H 1.34 4.33 -0.30; H 1.89 2.87 -1.09; C 2.40 2.98 1.01; H 2.67 1.92 1.10; H 3.35 3.53 0.91; H 1.96 3.28 1.98; C -1.40 4.25 0.73; H -0.88 4.58 1.65; H -1.14 5.03 -0.01; C -2.91 4.26 0.96; H -3.30 5.25 1.24; H -3.47 3.95 0.06; H -3.21 3.57 1.77"}], "lowest_complexes_found": [{"what": "the reactants' complex", "enthalpy_over_the_free_reactants_at_298_K_kJ_mol": {"ωB97M-V": -31.9, "PW6B95-D3(BJ)": -37.3, "PBE0-D3(BJ)": -26.3, "r²SCAN-D4": -23.7, "range": "13.6 kJ/mol, 46% of their mean size", "signs": "agree"}, "entropy_at_298_K_J_mol_K": -208.3, "parting": ["Co–C 2.01 Å, order 0.48; summed over that group's 3 donor atoms, 1.94", "Al–C 1.99 Å, order 1.02"], "forming": ["Co–C 3.77 Å, order 0.00", "Al–C 3.12 Å, order 0.04"], "other_bonds_between_the_two": ["Co–Al 2.86 Å, order 0.20"], "charge_on_the_first_reactants_atoms_e": 0.28}, {"what": "the products' complex", "enthalpy_over_the_free_reactants_at_298_K_kJ_mol": {"ωB97M-V": 21.9, "PW6B95-D3(BJ)": 16.7, "PBE0-D3(BJ)": 19.7, "r²SCAN-D4": 19.2, "range": "5.2 kJ/mol, 27% of their mean size", "signs": "agree"}, "entropy_at_298_K_J_mol_K": -209.9, "parting": ["Co–C 2.08 Å, order 0.70; summed over that group's 3 donor atoms, 0.80", "Al–C 2.94 Å, order 0.11"], "forming": ["Co–C 2.04 Å, order 0.81", "Al–C 2.27 Å, order 0.52; summed over that group's 3 donor atoms, 0.92"], "other_bonds_between_the_two": ["Co–Al 2.46 Å, order 0.45", "C–Al 2.65 Å, order 0.13"], "charge_on_the_first_reactants_atoms_e": 0.11}, {"what": "an intermediate with both the old and the new bonds", "enthalpy_over_the_free_reactants_at_298_K_kJ_mol": {"ωB97M-V": 38.6, "PW6B95-D3(BJ)": 34.9, "PBE0-D3(BJ)": 38.8, "r²SCAN-D4": 46.4, "range": "11.5 kJ/mol, 29% of their mean size", "signs": "agree"}, "entropy_at_298_K_J_mol_K": -200.7, "parting": ["Co–C 2.03 Å, order 0.84; summed over that group's 3 donor atoms, 0.93", "Al–C 2.00 Å, order 0.89"], "forming": ["Co–C 2.45 Å, order 0.21", "Al–C 2.36 Å, order 0.41; summed over that group's 3 donor atoms, 0.64"], "other_bonds_between_the_two": ["Co–H 1.86 Å, order 0.15"], "charge_on_the_first_reactants_atoms_e": 0.17}]}], "rates": {"°C": [100, 200, 300, 400], "log10_rate_constant_cm3_per_molecule_and_s": {"ωB97M-V": [-24.3, -22.7, -21.6, -20.7], "PW6B95-D3(BJ)": [-23.4, -21.9, -20.9, -20.2], "PBE0-D3(BJ)": [-24.6, -22.9, -21.7, -20.9], "r²SCAN-D4": [-26.3, -24.2, -22.8, -21.8], "range": [2.9, 2.3, 1.9, 1.6]}, "ωB97M-V_log10_chance_per_collision": [-14.8, -13.1, -12.1, -11.3], "ωB97M-V_limited_at_300_°C_by": "a saddle", "ωB97M-V_tunnelling_factor_at_the_highest_saddle": [1.0, 1.0, 1.0, 1.0]}, "doubts": ["Some of these results are doubtful; see the notes after them."], "notes_on_the_results": {"doubts": ["CCSD(T) is unsure for Co(CH2CHCH2)(CO)3, whose T1 diagnostic is 0.052.", "CCSD(T) is unsure for Co(C2H5)(CO)3, whose T1 diagnostic is 0.053.", "DFT didn't confirm the potential's lowest saddle for a stage of the singlet path, so the one given is from its next, which was up to 39 kJ/mol higher."]}, "run_times": ["search over shapes, conformers and spins, with the learned potential OrbMol-v2, 4 runs (14 to 23 atoms): 78 to 98 s each on 4 vCPUs (AMD EPYC, Intel Xeon).", "ωB97X-D3(BJ) relaxations and vibrations, and single points in four functionals, in PySCF, 4 runs (14 to 23 atoms): 856 to 2,497 s each on 8 vCPUs (AMD EPYC).", "search for a reaction's path, with the learned potential OrbMol-v2, 2 runs (37 atoms): 4,003 to 5,928 s each on 16 vCPUs (AMD EPYC).", "ωB97X-D3(BJ) saddle search and vibrations, and single points in four functionals, in PySCF, 4 runs (37 atoms): 14,946 to 50,713 s each on 32 vCPUs (AMD EPYC).", "ωB97X-D3(BJ) relaxation of a complex, its vibrations, and single points in four functionals, in PySCF, 4 runs (37 atoms): 6,123 to 12,001 s each on 32 vCPUs (AMD EPYC).", "CCSD(T) in a triple-zeta basis, and MP2 in that and a quadruple-zeta one, in PySCF, 4 runs (14 to 23 atoms): 1,993 to 4,650 s each on 32 vCPUs (AMD EPYC)."]}